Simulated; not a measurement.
{"series": "Adsorption of H2S and the thiols, RSH, on Si(100)-(2×1), with one OH and one H on each dimer, and every OH on the same side of the row, beyond DFT", "what_changes": "the group R", "about": "These values are gathered from the members' own records, and the series may have further members that aren't given here. A pair of members is compared in the methods that have both. The methods disagree on it if two put it in opposite orders, each by more than any stated margin, and it's otherwise too close to tell if one is within that margin. Signs are counted likewise. A percentage is null where the mean size is within the margin. Agreement between methods doesn't show that they're right.", "quantities": [{"quantity": "adsorption energy, in eV", "methods_and_checks": ["Plane-wave PAW DFT, with one adsorbate in a periodic slab's cell. A learned potential proposed the poses, r²SCAN+rVV10 relaxed the best, and the other functionals took its lowest structure, which they relaxed again on metals and left as it was elsewhere, so another form may be lower in them. Each value is for the lowest structure found in which the adsorbate stays whole, counted from the clean slab and the free adsorbate, and is negative for binding. A member that reacted in every start, or in effect in its lowest structure, is missing. Reactions weren't searched for and no barrier was calculated, so a member with no remark on a lower product may be only metastable too. Members can also differ in their cell, as each one's coverage shows, and unlike surfaces in their slab's thickness and in how fully they're ended. The methods beyond DFT are single points on r²SCAN+rVV10's structures. The RPA takes the whole slab and PBEsol's orbitals, and rSE adds renormalised single excitations. A CCSD(T)-corrected value is RPA+rSE's on the slab, or failing that r²SCAN+rVV10's, plus CCSD(T)'s difference from it on a capped cluster."], "members": [{"member": "H2S", "note": "0.8 per nm²; hydrogen-bonded; counted from a metastable form of the clean slab; in r²SCAN+rVV10 its class is unchecked against measurements; in CCSD(T) its class is unchecked against measurements", "CCSD(T)-corrected": -0.38, "RPA+rSE": -0.42, "RPA": -0.29, "r²SCAN+rVV10": -0.42, "rev-vdW-DF2": -0.42, "RPBE-D3": -0.39, "HSE06-D3": -0.47, "ωB97M-V": -0.37}, {"member": "EtSH", "note": "0.8 per nm²; hydrogen-bonded; counted from a metastable form of the clean slab; in r²SCAN+rVV10 its class is unchecked against measurements; in CCSD(T) its class is unchecked against measurements", "CCSD(T)-corrected": -0.5, "RPA+rSE": -0.55, "RPA": -0.4, "r²SCAN+rVV10": -0.56, "rev-vdW-DF2": -0.55, "RPBE-D3": -0.52, "HSE06-D3": -0.59, "ωB97M-V": -0.53}], "agreement": {"margin": 0.05, "all methods": {"on_each_member's_sign": {"agree": 2, "disagree": 0}, "on_each_pair's_order": {"agree": 1, "disagree": 0}}, "RPA+rSE against CCSD(T)-corrected": {"on_each_member's_sign": {"agree": 2, "disagree": 0}, "on_each_pair's_order": {"agree": 1, "disagree": 0}, "mean_difference": -0.045, "mean_absolute_difference_as_percent_of_the_mean_size": 10.2, "mean_absolute_difference_in_changes_between_members_as_percent_of_their_mean_size": 8.3}, "RPA against CCSD(T)-corrected": {"on_each_member's_sign": {"agree": 2, "disagree": 0}, "on_each_pair's_order": {"agree": 1, "disagree": 0}, "mean_difference": 0.095, "mean_absolute_difference_as_percent_of_the_mean_size": 21.6, "mean_absolute_difference_in_changes_between_members_as_percent_of_their_mean_size": 8.3}, "r²SCAN+rVV10 against CCSD(T)-corrected": {"on_each_member's_sign": {"agree": 2, "disagree": 0}, "on_each_pair's_order": {"agree": 1, "disagree": 0}, "mean_difference": -0.05, "mean_absolute_difference_as_percent_of_the_mean_size": 11.4, "mean_absolute_difference_in_changes_between_members_as_percent_of_their_mean_size": 16.7}, "rev-vdW-DF2 against CCSD(T)-corrected": {"on_each_member's_sign": {"agree": 2, "disagree": 0}, "on_each_pair's_order": {"agree": 1, "disagree": 0}, "mean_difference": -0.045, "mean_absolute_difference_as_percent_of_the_mean_size": 10.2, "mean_absolute_difference_in_changes_between_members_as_percent_of_their_mean_size": 8.3}, "RPBE-D3 against CCSD(T)-corrected": {"on_each_member's_sign": {"agree": 2, "disagree": 0}, "on_each_pair's_order": {"agree": 1, "disagree": 0}, "mean_difference": -0.015, "mean_absolute_difference_as_percent_of_the_mean_size": 3.4, "mean_absolute_difference_in_changes_between_members_as_percent_of_their_mean_size": 8.3}, "HSE06-D3 against CCSD(T)-corrected": {"on_each_member's_sign": {"agree": 2, "disagree": 0}, "on_each_pair's_order": {"agree": 1, "disagree": 0}, "mean_difference": -0.09, "mean_absolute_difference_as_percent_of_the_mean_size": 20.5, "mean_absolute_difference_in_changes_between_members_as_percent_of_their_mean_size": 0.0}, "ωB97M-V against CCSD(T)-corrected": {"on_each_member's_sign": {"agree": 2, "disagree": 0}, "on_each_pair's_order": {"agree": 1, "disagree": 0}, "mean_difference": -0.01, "mean_absolute_difference_as_percent_of_the_mean_size": 4.5, "mean_absolute_difference_in_changes_between_members_as_percent_of_their_mean_size": 33.3}}}]}